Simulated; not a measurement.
{"material": "amorphous Si₄₂Y₄₁Ti₉Sc₈ oxynitride with 23% N", "family": "silicate, aluminate and oxynitride glasses", "design": {"Al": 0, "Mg": 0, "Sr": 0, "La": 0, "Y": 41, "Sc": 8, "Ta": 0, "Ti": 9, "nitrogen": 23}, "nominal_atomic_percent": {"Si": 16.32, "Y": 15.93, "Ti": 3.5, "Sc": 3.11, "O": 47.09, "N": 14.06}, "method": "One small cell of this glass, which a learned potential quenched from the melt. r²SCAN in the DFT code relaxed the atoms without spin, in a cell whose volume the potential had set, and HSE06 was run on the result. A gap lies between a cell's highest filled and lowest empty levels at Γ, so tail and defect states count. The formation energy is from the elements' crystals and O₂ and N₂ molecules, with no correction. The quench is many orders of magnitude faster than any real melt's, and the glass has no hydrogen or pores, so a deposited film may be denser or lighter. This composition may crystallise, unmix or lose nitrogen when it is really melted.", "check_against_measurements": "None of these values has been checked against measurements.", "atoms_in_the_cell": {"N": 12, "O": 38, "Sc": 3, "Si": 14, "Ti": 2, "Y": 13}, "shows_crystalline_order": false, "formation_energy_ev_per_atom": -2.881, "r2scan_gap_ev": 2.55, "hse06_gap_ev": 3.672, "relaxation": {"converged": true, "steps": 16, "energy_change_ev": -0.23, "largest_force_left_ev_per_angstrom": 0.038}, "structure_from_the_learned_potential": {"cubic_cell_side_angstrom": 10.257, "positions_angstrom": {"N": [[2.71, 5.234, 6.219], [8.313, 2.695, 0.794], [2.826, 6.634, 2.133], [7.542, 8.005, 0.132], [6.548, 0.182, 8.984], [5.739, 2.989, 9.849], [4.674, 7.883, 0.052], [8.145, 5.515, 1.496], [3.435, 2.625, 6.705], [3.532, 4.188, 9.678], [5.306, 4.586, 7.389], [6.174, 3.723, 2.423]], "O": [[7.24, 8.348, 5.356], [1.866, 8.406, 10.15], [4.548, 0.217, 6.989], [9.649, 0.322, 2.191], [4.894, 6.935, 5.523], [7.073, 5.844, 4.047], [3.57, 2.523, 1.525], [6.884, 1.813, 6.843], [0.858, 2.141, 9.479], [1.471, 10.196, 7.915], [0.264, 4.388, 0.891], [0.532, 6.27, 3.944], [0.422, 3.01, 6.654], [6.045, 5.71, 9.699], [5.44, 6.291, 2.234], [10.036, 7.406, 1.012], [8.007, 8.0, 2.722], [0.033, 2.175, 3.941], [1.16, 5.899, 8.874], [9.699, 10.16, 4.928], [4.66, 8.678, 2.691], [4.86, 1.363, 4.583], [6.377, 7.692, 8.018], [2.495, 0.578, 5.144], [9.422, 0.882, 7.704], [2.077, 0.347, 1.627], [9.977, 9.992, 9.974], [3.831, 1.227, 9.447], [4.757, 4.138, 4.77], [8.114, 4.255, 5.961], [2.577, 7.593, 4.778], [0.992, 8.548, 3.006], [6.066, 1.167, 1.528], [9.4, 7.942, 6.811], [7.736, 1.3, 3.803], [1.937, 3.763, 3.19], [8.796, 4.568, 9.119], [2.94, 7.776, 7.325]], "Sc": [[6.081, 7.724, 3.929], [1.322, 6.155, 0.545], [0.791, 1.03, 6.029]], "Si": [[9.27, 0.911, 3.679], [0.358, 0.734, 8.847], [6.651, 2.678, 1.14], [1.808, 7.202, 3.428], [4.062, 4.149, 6.262], [6.824, 5.268, 2.533], [4.032, 2.639, 10.222], [4.312, 7.447, 1.625], [3.324, 6.846, 6.028], [3.823, 1.203, 5.864], [6.18, 7.366, 9.629], [8.899, 4.275, 0.459], [8.426, 7.217, 1.306], [5.149, 4.516, 9.073]], "Ti": [[5.627, 1.433, 8.213], [0.891, 9.294, 1.242]], "Y": [[3.889, 4.424, 2.766], [7.68, 9.442, 7.229], [4.128, 0.597, 2.65], [0.941, 2.382, 1.726], [6.798, 6.069, 6.451], [3.717, 9.296, 8.808], [6.637, 2.845, 4.771], [1.809, 3.931, 8.185], [0.688, 4.232, 4.809], [8.612, 3.042, 7.637], [0.839, 7.861, 8.113], [7.791, 10.233, 0.66], [9.357, 8.009, 4.537]]}}, "structure_relaxed_by_dft": {"cubic_cell_side_angstrom": 10.257, "positions_angstrom": {"N": [[2.668, 5.223, 6.126], [8.339, 2.718, 0.823], [2.871, 6.595, 2.15], [7.65, 7.966, 10.171], [6.597, 0.203, 9.054], [5.73, 3.021, 9.891], [4.727, 7.948, 0.074], [8.187, 5.568, 1.451], [3.432, 2.666, 6.702], [3.474, 4.214, 9.804], [5.194, 4.685, 7.477], [6.26, 3.79, 2.476]], "O": [[7.194, 8.449, 5.276], [1.986, 8.536, 10.175], [4.543, 0.239, 7.031], [9.714, 0.422, 2.144], [4.785, 6.968, 5.561], [7.188, 6.065, 4.015], [3.659, 2.522, 1.606], [6.826, 1.852, 6.888], [0.799, 2.099, 9.468], [1.429, 10.183, 7.922], [0.277, 4.358, 0.868], [0.527, 6.216, 3.899], [0.421, 2.921, 6.644], [6.02, 5.737, 9.762], [5.48, 6.349, 2.276], [10.17, 7.276, 0.657], [8.302, 8.193, 2.425], [10.226, 2.22, 3.928], [1.233, 5.828, 8.826], [9.764, 10.099, 4.835], [4.627, 8.697, 2.709], [4.818, 1.375, 4.598], [6.233, 7.696, 7.958], [2.481, 0.556, 5.227], [9.365, 0.823, 7.71], [2.099, 0.388, 1.67], [9.983, 9.912, 9.962], [3.82, 1.263, 9.481], [4.906, 4.219, 4.865], [8.011, 4.221, 5.958], [2.487, 7.639, 4.763], [0.951, 8.476, 2.896], [6.112, 1.193, 1.574], [9.354, 7.945, 6.815], [7.743, 1.174, 3.821], [1.981, 3.724, 3.17], [8.8, 4.583, 9.104], [2.779, 7.755, 7.355]], "Sc": [[5.888, 7.737, 4.056], [1.482, 5.923, 0.481], [0.757, 0.918, 6.06]], "Si": [[9.291, 0.903, 3.66], [0.303, 0.696, 8.842], [6.683, 2.711, 1.175], [1.784, 7.168, 3.388], [4.056, 4.178, 6.28], [6.895, 5.363, 2.534], [4.04, 2.651, 0.034], [4.328, 7.457, 1.627], [3.185, 6.876, 6.041], [3.806, 1.22, 5.909], [6.181, 7.38, 9.58], [8.906, 4.281, 0.438], [8.576, 7.219, 1.103], [5.096, 4.557, 9.152]], "Ti": [[5.638, 1.429, 8.298], [0.963, 9.321, 1.217]], "Y": [[3.959, 4.438, 2.844], [7.629, 9.409, 7.243], [4.171, 0.614, 2.644], [0.875, 2.363, 1.748], [6.698, 5.994, 6.46], [3.648, 9.285, 8.762], [6.665, 2.762, 4.789], [1.834, 3.816, 8.168], [0.779, 4.204, 4.818], [8.608, 3.024, 7.645], [0.615, 7.823, 8.359], [7.797, 10.144, 0.769], [9.263, 7.938, 4.476]]}}, "run_times": ["a learned potential's quench at 7 K/ps in LAMMPS, 4 melts to a run, 4 runs (399 atoms): 2,238 to 3,639 s each on 4 vCPUs (AMD EPYC, Intel Xeon).", "a learned potential's quench of 6 small cells in LAMMPS (80 atoms): 216 s on 4 vCPUs (AMD EPYC).", "r²SCAN relaxation, 6 runs (80 to 82 atoms): 39 to 154 s each on 16 vCPUs (AMD EPYC, Intel Xeon).", "r²SCAN single point, 6 runs (80 to 82 atoms): 8 to 14 s each on 16 vCPUs (Intel Xeon).", "HSE06 single point, 6 runs (80 to 82 atoms): 16 to 37 s each on 16 vCPUs (Intel Xeon)."]}